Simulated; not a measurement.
{"formula": "CsKVS3", "space_group": "C2/m", "property": "band gap", "method": {"name": "HSE06, without phonons or spin–orbit coupling, but for the values that name the coupling", "program": "dft", "known_error": "We have no test on such crystals, and in our tests on other compounds of early transition metals HSE06 was usually wider than the measured gap, mostly an edge of absorption, by 0.4 to 1.0 eV."}, "notes": ["HSE06's band edges were sought on its k-mesh, at points where the ground state's bands lie at or near their edges, and where its own levels pointed to a narrower gap. So a place that symmetry doesn't fix is usually taken from those bands, and is only rough.", "Coordinates of k are in the reciprocal axes of the conventional cell."], "structure": {"cell": {"a": 13.385, "b": 6.971, "c": 9.742, "beta": 128.26}, "sites": [["Cs", "4i", 0.2055, 0, 0.8204], ["K", "4i", 0.4192, 0, 0.6489], ["V", "4i", 0.1124, 0, 0.1723], ["S", "4g", 0, 0.2504, 0], ["S", "4i", 0.1174, 0, 0.3958], ["S", "4i", 0.3012, 0, 0.2472]], "relaxed_in": "r²SCAN+rVV10", "starting_structure": "a guess, made by putting other elements into another crystal's structure, and relaxing or resizing it with learned potentials"}, "values": {"band_gap_eV": 1.98, "gap_type": "indirect", "valence_top_at": "zone-boundary point k = (0.5, 0.5, −0.5)", "conduction_bottom_at": "Γ", "least_direct_gap_eV": 2.14, "least_direct_gap_at": "near k = (0, 0.4, 0)", "band_gap_with_spin_orbit_eV": 1.98}, "ground_state": {"method": "r²SCAN+rVV10", "program": "dft", "energy_above_hull_meV_per_atom": 3, "band_gap_eV": 0.84, "magnetic_order": "none"}, "notes_on_the_results": {"notes": ["Spin–orbit coupling doesn't change the gap in r²SCAN on this structure, and so is taken not to change HSE06's."]}, "run_times": {"this_property": ["HSE06 single point with band energies (12 atoms, 45 k-points, bands at 6 k-points): 45 s on 16 vCPUs (Intel Xeon).", "r²SCAN single point, 2 runs (12 atoms): 7 s (36 k-points) and 20 s (120 k-points) on 4 vCPUs (Intel Xeon).", "r²SCAN single point with band energies, 2 runs (12 atoms, 72 k-points): 7 s (bands at 35 k-points) and 14 s (bands at 116 k-points) on 16 vCPUs (AMD EPYC).", "r²SCAN single point with band energies (12 atoms, 72 k-points, bands at 15 k-points): 16 s on 4 vCPUs (Intel Xeon).", "r²SCAN+SOC single point with band energies (12 atoms, 45 k-points, with a search for the band edges over many further k-points): 14 s on 16 vCPUs (AMD EPYC).", "Together these used 24 vCPU-minutes.", "Of these, the runs added for a study of the band edges with spin–orbit coupling (methods run: r²SCAN, r²SCAN+SOC) used 12 vCPU-minutes.", "A calculation may also rest on runs that weren't added for it."]}}